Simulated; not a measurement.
{"material": "C2/m Ga₄GeO₈(20-1) on Pnma BaSi₂O₅(100)", "family": "junctions of semiconductors and insulators", "design": {"substrate": "BaSi2O5", "film": "Ga4GeO8", "fit": 1}, "method": "One abrupt interface between two stoichiometric slabs in vacuum, at 0 K, with the film strained to the substrate. Indices are on the axes of each space group's standard setting. Each crystal was relaxed beforehand in r²SCAN+rVV10 in VASP. The learned potential PET-MAD ranked its faces and endings, and with D3 chose the arrangement, and but for magnetic metals and some other magnets set the film's thinning and inner displacements and each slab's far face, which DFT holds as they are. r²SCAN+rVV10 in our DFT code (PAW, 480 eV, dipole correction) relaxed up to 6 Å on each side of the interface, and the same atoms of each slab alone, for up to three pairs of endings. The values are those of the pair with the highest work of separation less the cost of its two cuts, which is the potential's less what the bare slabs gain in DFT. Band edges are those of the unstrained bulk crystals in HSE06, plus any spin–orbit shift from r²SCAN in VASP, lined up by the atoms' potentials in each slab's middle, and followed to the interface along any field there.", "check_against_measurements": {"summary": "The valence offsets were compared with published measurements on 103 pairs, whatever face was measured, and the conduction offsets on 40, many of them derived from measured gaps. They were 0.91 and 0.93 eV off (root mean square). Half of the valence offsets were within 0.38 eV, but 19 missed by over 1 eV, and the worst by 3.9 eV. Sorted afterwards, those with a face that is said to be made neutral by a partly filled plane, or with a warning of a field, did no better than predicting no change, and those with a gap of over 6 eV were about 1.2 eV off. The work and the dipole are unchecked. About a fifth of the library was added after this comparison: most of its magnets, ordered alloys and semimetals, every crystal of over 24 atoms, and those with Pr, Nd or a noble gas.", "properties": {"valence offset": {"bar": "missed, with a mean error in a change of 0.92 eV, against a bar of 0.35 and 1.76 for predicting no change", "least_change_taken_as_resolved": "0.95 eV"}, "conduction offset": {"bar": "missed, with a mean error in a change of 0.70 eV, against a bar of 0.35 and 1.42 for predicting no change", "least_change_taken_as_resolved": "0.95 eV"}}}, "known_limit": "Our DFT code often warns that a k-mesh, which is shifted off Γ, lacks the crystal's symmetry. For 107 bulk crystals with that warning, the HSE06 gaps were within 0.1 eV of VASP's. Its effect on the slabs is untested.", "warnings": ["Only those faces of BaSi₂O₅ that have small cells were tried, so it may have one of lower energy.", "Nothing tests how far the two crystals would react in time, or whether this interface could be grown. Other faces, endings or oxygen contents can give very different values."], "caution": "Some of these results are doubtful; see the notes after them.", "substrate": {"formula": "BaSi2O5", "space_group": "Pnma", "lattice_lengths_A": [13.518, 7.658, 4.581], "face": "(100)", "cells_in_the_ending": 1, "outer_planes_before_relaxing": "Ba, O₂ at 0.6 Å, Si₂O at 1.8 Å, O₂ at 2.4 Å", "on_the_relaxed_bare_face": "each element's outermost atom lies at a depth of 0.0 Å for Ba, 0.3 Å for O and 1.6 Å for Si", "hse06_gap_eV": 6.68, "r2scan_rvv10_gap_without_spin_orbit_coupling_eV": 5.45, "spin_orbit_coupling_included": true, "bare_ionisation_energy_eV": 6.08, "bare_electron_affinity_eV": -0.6}, "film": {"formula": "Ga4GeO8", "space_group": "C2/m", "lattice_lengths_A": [12.183, 3.007, 9.402], "face": "(20-1)", "cells_in_the_ending": 1, "outer_planes_before_relaxing": "O, Ga at 1.0 Å, GaO₂ at 2.2 Å, O at 2.6 Å", "on_the_relaxed_bare_face": "each element's outermost atom lies at a depth of 0.0 Å for O, 0.8 Å for Ga and 3.0 Å for Ge", "note": "The lattice lengths are the unstrained crystal's, and the bare levels the strained film's.", "hse06_gap_eV": 4.25, "r2scan_rvv10_gap_without_spin_orbit_coupling_eV": 3.02, "spin_orbit_coupling_included": true, "bare_ionisation_energy_eV": 9.92, "bare_electron_affinity_eV": 5.67}, "fit": "3 cells of Ga₄GeO₈(20-1) on 2 of BaSi₂O₅(100), with [1-32] along [01-1], in 70.2 Å² and 213 atoms; the film is strained by +1.6% and −0.8% in the plane and −0.2% along its normal", "values": {"valence_offset_eV": -0.59, "conduction_offset_eV": -3.03, "work_of_separation_J_per_m2": 0.57, "shortest_distance_across_A": 2.04, "interface_dipole_eV": 3.25, "alignment": "staggered (type II), with the lower conduction edge in Ga₄GeO₈ and the higher valence edge in BaSi₂O₅"}, "standard_errors": {}, "definitions": {"valence_offset_eV": "The film's valence edge less the substrate's.", "conduction_offset_eV": "The film's conduction edge less the substrate's.", "work_of_separation_J_per_m2": "The energy to part the interface into two relaxed slabs, with the film still strained.", "shortest_distance_across_A": "The shortest distance between an atom of the substrate and one of the film.", "interface_dipole_eV": "How far joining raises the film's levels against the substrate's, from where a common vacuum level puts them."}, "search": ["the learned potential PET-MAD, with D3's dispersion, relaxed 32 placings, and has a work of separation of 0.56 J/m² for this one", "BaSi₂O₅ ends, before relaxing and in one cell of its face, in Ba, O₂ at 0.6 Å, Si₂O at 1.8 Å, O₂ at 2.4 Å", "Ga₄GeO₈ ends, before relaxing and in one cell of its face, in O, Ga at 1.0 Å, GaO₂ at 2.2 Å, O at 2.6 Å"], "other_endings": [], "bonding": "shortest distance across 2.04 Å (Ga–O, the film's atom first); contacts within 1.17 times their covalent radii and 0.7 Å of both atoms' shortest: Ga–O 2.9 per nm² at 2.04 Å, O–Ba 7.1 per nm² at 2.82–3.05 Å", "structure": {"cell_A": [[4.581, 7.658, 0.0], [-4.581, 7.658, 0.0], [0.0, 0.0, 51.2]], "symbols": "Ba O O O Si Si O O O O Si Si O O O Ba Ba O O O Si Si O O O O Si Si O O O Ba Ba O O O Si Si O O O O Si Si O O O Ba Ba O O O Si Si O O O O Si Si O O O Ba Ba O O O Si Si O O O O Si Si O O O Ba Ba O O O Si Si O O O O Si Si O O O Ba O Ga O O Ga O Ge O Ga O O Ga O O Ga O O Ga O Ge O Ga O O Ga O O Ga O O Ga O Ge O Ga O O Ga O O Ga O O Ga O Ge O Ga O O Ga O O Ga O O Ga O Ge O Ga O O Ga O O Ga O O Ga O Ge O Ga O O Ga O O Ga O O Ga O Ge O Ga O O Ga O O Ga O O Ga O Ge O Ga O O Ga O O Ga O O Ga O Ge O Ga O O Ga O", "substrate_atoms": 96, "positions_from_the_learned_potential_A": [[-1.32, 9.57, 6.69], [1.18, 3.42, 7.04], [-3.4, 8.07, 7.04], [0.2, 5.74, 8.01], [0.65, 7.28, 8.29], [0.65, 4.21, 8.29], [-0.7, 11.09, 8.82], [-0.7, 8.06, 8.82], [1.59, 4.27, 9.64], [1.59, 7.21, 9.64], [-1.66, 8.02, 10.14], [-1.66, 11.13, 10.14], [-2.1, 9.57, 10.42], [-1.08, 11.76, 11.46], [3.5, 7.38, 11.46], [1.0, 5.74, 12.03], [-1.0, 9.57, 13.21], [1.08, 3.55, 13.78], [-3.5, 7.94, 13.78], [2.15, 5.74, 14.8], [1.67, 7.29, 15.1], [1.67, 4.2, 15.1], [-1.59, 11.03, 15.59], [-1.59, 8.11, 15.59], [0.7, 4.28, 16.41], [0.7, 7.21, 16.41], [-0.62, 8.03, 16.91], [-0.62, 11.11, 16.91], [-0.14, 9.57, 17.2], [-1.21, 11.76, 18.22], [3.37, 7.38, 18.22], [1.29, 5.74, 18.79], [-1.29, 9.57, 19.97], [1.13, 3.56, 20.46], [-3.28, 7.9, 20.59], [0.17, 5.8, 21.47], [0.64, 7.31, 21.89], [0.56, 4.23, 21.77], [-0.82, 11.06, 22.24], [-0.63, 8.07, 22.56], [1.49, 4.28, 23.1], [1.68, 7.17, 23.14], [-1.72, 8.09, 23.77], [-1.75, 11.13, 23.59], [-2.26, 9.6, 23.81], [-1.18, 11.91, 24.82], [3.47, 7.29, 25.02], [1.02, 5.67, 25.42], [3.26, 9.57, 6.69], [1.18, 11.08, 7.04], [1.18, 8.07, 7.04], [0.2, 13.4, 8.01], [-3.93, 7.28, 8.29], [0.65, 11.87, 8.29], [-0.7, 3.43, 8.82], [3.88, 8.06, 8.82], [1.59, 11.93, 9.64], [-2.99, 7.21, 9.64], [2.92, 8.02, 10.14], [-1.66, 3.47, 10.14], [2.48, 9.57, 10.42], [-1.08, 4.11, 11.46], [-1.08, 7.38, 11.46], [1.0, 13.4, 12.03], [-1.0, 1.91, 13.21], [1.08, 11.21, 13.78], [1.08, 7.94, 13.78], [-2.43, 5.74, 14.8], [-2.91, 7.29, 15.1], [1.67, 11.86, 15.1], [-1.59, 3.38, 15.59], [2.99, 8.11, 15.59], [0.7, 11.94, 16.41], [-3.88, 7.21, 16.41], [3.96, 8.03, 16.91], [-0.62, 3.46, 16.91], [-0.14, 1.91, 17.2], [-1.21, 4.11, 18.22], [-1.21, 7.38, 18.22], [-3.29, 5.74, 18.79], [3.29, 9.57, 19.97], [1.14, 11.18, 20.47], [1.15, 8.03, 20.57], [0.2, 13.38, 21.53], [-3.88, 7.24, 21.9], [0.57, 11.81, 21.79], [-0.8, 3.46, 22.23], [3.98, 8.07, 22.4], [1.47, 11.78, 23.14], [-2.93, 7.12, 23.24], [2.97, 8.03, 23.68], [-1.68, 3.47, 23.62], [2.57, 9.57, 23.9], [-1.19, 4.35, 24.83], [-1.3, 7.54, 25.23], [0.96, 13.17, 25.43], [-0.23, 13.08, 44.51], [-3.28, 5.61, 43.66], [-0.23, 7.14, 42.51], [1.3, 11.82, 42.3], [-0.23, 10.54, 42.07], [1.3, 9.35, 42.18], [1.3, 7.63, 41.45], [-0.23, 13.63, 40.63], [1.3, 12.52, 40.37], [-0.22, 11.08, 40.21], [-0.23, 8.17, 40.28], [-0.22, 9.57, 39.1], [1.3, 12.67, 38.44], [1.3, 9.64, 38.1], [-0.23, 12.74, 37.43], [1.3, 6.6, 36.39], [-0.23, 11.27, 36.27], [1.3, 9.89, 36.17], [-0.22, 8.76, 35.88], [-0.23, 7.06, 35.24], [1.31, 13.01, 34.6], [-0.22, 11.88, 34.31], [1.31, 10.5, 34.21], [1.3, 7.51, 34.08], [1.3, 9.04, 33.05], [-0.23, 12.13, 32.38], [-0.22, 9.1, 32.04], [1.3, 12.2, 31.39], [-3.29, 5.85, 30.06], [1.33, 10.66, 30.34], [-0.21, 9.18, 30.12], [1.31, 8.01, 29.9], [-0.26, 14.07, 28.98], [-0.19, 12.36, 28.12], [1.33, 11.16, 28.5], [-0.04, 9.83, 28.31], [-0.27, 6.97, 27.87], [-0.35, 8.58, 26.73], [1.25, 8.46, 25.98], [-1.75, 5.42, 44.51], [-0.23, 5.61, 43.66], [2.83, 7.14, 42.51], [-0.23, 4.16, 42.3], [2.83, 10.54, 42.07], [-0.22, 1.69, 42.18], [4.35, 7.63, 41.45], [-1.75, 5.97, 40.63], [-0.23, 4.86, 40.37], [-1.75, 3.42, 40.21], [2.83, 8.17, 40.28], [2.83, 9.57, 39.1], [-0.23, 5.01, 38.44], [-0.22, 1.98, 38.1], [-1.75, 5.08, 37.43], [-0.23, 14.26, 36.39], [-1.75, 3.62, 36.27], [-0.22, 2.23, 36.17], [2.83, 8.76, 35.88], [2.83, 7.06, 35.24], [-0.22, 5.36, 34.6], [-1.74, 4.22, 34.31], [-0.22, 2.84, 34.21], [4.35, 7.51, 34.08], [-0.22, 1.38, 33.05], [-1.75, 4.48, 32.38], [2.83, 9.1, 32.04], [-0.23, 4.5, 31.38], [-0.22, 5.83, 30.08], [-0.31, 3.01, 30.29], [2.83, 9.18, 30.11], [4.35, 8.02, 29.88], [-1.74, 6.44, 28.96], [-1.78, 4.73, 28.15], [-0.29, 3.47, 28.38], [2.78, 9.87, 28.24], [2.86, 6.96, 27.87], [2.92, 8.49, 26.63], [-0.17, 1.8, 26.24], [1.3, 5.42, 44.51], [2.83, 5.61, 43.66], [-3.28, 7.14, 42.51], [-1.75, 11.82, 42.3], [1.3, 2.88, 42.07], [-1.75, 9.35, 42.18], [-1.75, 7.63, 41.45], [1.3, 5.97, 40.63], [2.83, 4.86, 40.37], [1.3, 3.42, 40.21], [-3.28, 8.17, 40.28], [-3.28, 9.57, 39.1], [2.83, 5.01, 38.44], [-1.75, 9.64, 38.1], [1.3, 5.08, 37.43], [-1.76, 6.6, 36.39], [1.3, 3.62, 36.27], [-1.75, 9.89, 36.17], [-3.28, 8.76, 35.88], [-3.28, 7.06, 35.24], [2.84, 5.36, 34.6], [1.31, 4.22, 34.31], [-1.74, 10.5, 34.21], [-1.75, 7.51, 34.08], [-1.75, 9.04, 33.05], [1.3, 4.48, 32.38], [-3.28, 9.1, 32.04], [-1.75, 12.11, 31.34], [2.82, 5.81, 30.08], [-1.69, 10.64, 30.21], [-3.29, 9.16, 30.17], [-1.75, 8.04, 29.85], [1.31, 6.41, 28.98], [1.29, 4.71, 28.11], [-1.7, 11.02, 28.19], [1.19, 2.25, 28.47], [-3.27, 7.05, 27.8], [-3.28, 8.79, 26.97], [-1.77, 9.78, 26.61]], "relaxed_positions_A": [[-1.32, 9.57, 6.69], [1.18, 3.42, 7.04], [-3.4, 8.07, 7.04], [0.2, 5.74, 8.01], [0.65, 7.28, 8.29], [0.65, 4.21, 8.29], [-0.7, 11.09, 8.82], [-0.7, 8.06, 8.82], [1.59, 4.27, 9.64], [1.59, 7.21, 9.64], [-1.66, 8.02, 10.14], [-1.66, 11.13, 10.14], [-2.1, 9.57, 10.42], [-1.08, 11.76, 11.46], [3.5, 7.38, 11.46], [1.0, 5.74, 12.03], [-1.0, 9.57, 13.21], [1.08, 3.55, 13.78], [-3.5, 7.94, 13.78], [2.15, 5.74, 14.8], [1.67, 7.29, 15.1], [1.67, 4.2, 15.1], [-1.59, 11.03, 15.59], [-1.59, 8.11, 15.59], [0.7, 4.28, 16.41], [0.7, 7.21, 16.41], [-0.62, 8.03, 16.91], [-0.62, 11.11, 16.91], [-0.14, 9.57, 17.2], [-1.21, 11.76, 18.22], [3.37, 7.38, 18.22], [1.29, 5.74, 18.79], [-1.29, 9.57, 19.97], [1.16, 3.56, 20.48], [-3.26, 7.89, 20.61], [0.19, 5.8, 21.51], [0.68, 7.31, 21.93], [0.57, 4.23, 21.78], [-0.81, 11.04, 22.26], [-0.59, 8.06, 22.62], [1.49, 4.27, 23.13], [1.73, 7.17, 23.18], [-1.71, 8.08, 23.79], [-1.75, 11.12, 23.6], [-2.27, 9.59, 23.83], [-1.17, 11.91, 24.84], [3.54, 7.39, 25.07], [1.01, 5.68, 25.43], [3.26, 9.57, 6.69], [1.18, 11.08, 7.04], [1.18, 8.07, 7.04], [0.2, 13.4, 8.01], [-3.93, 7.28, 8.29], [0.65, 11.87, 8.29], [-0.7, 3.43, 8.82], [3.88, 8.06, 8.82], [1.59, 11.93, 9.64], [-2.99, 7.21, 9.64], [2.92, 8.02, 10.14], [-1.66, 3.47, 10.14], [2.48, 9.57, 10.42], [-1.08, 4.11, 11.46], [-1.08, 7.38, 11.46], [1.0, 13.4, 12.03], [-1.0, 1.91, 13.21], [1.08, 11.21, 13.78], [1.08, 7.94, 13.78], [-2.43, 5.74, 14.8], [-2.91, 7.29, 15.1], [1.67, 11.86, 15.1], [-1.59, 3.38, 15.59], [2.99, 8.11, 15.59], [0.7, 11.94, 16.41], [-3.88, 7.21, 16.41], [3.96, 8.03, 16.91], [-0.62, 3.46, 16.91], [-0.14, 1.91, 17.2], [-1.21, 4.11, 18.22], [-1.21, 7.38, 18.22], [-3.29, 5.74, 18.79], [3.29, 9.57, 19.97], [1.14, 11.19, 20.48], [1.18, 8.04, 20.62], [0.16, 13.39, 21.57], [-3.87, 7.24, 21.91], [0.55, 11.82, 21.81], [-0.79, 3.47, 22.23], [4.01, 8.1, 22.43], [1.47, 11.8, 23.15], [-2.91, 7.1, 23.25], [3.0, 8.07, 23.71], [-1.67, 3.49, 23.61], [2.57, 9.6, 23.92], [-1.17, 4.38, 24.81], [-1.32, 7.53, 25.26], [0.97, 13.16, 25.44], [-0.26, 13.05, 44.51], [-3.31, 5.58, 43.66], [-0.26, 7.11, 42.5], [1.27, 11.79, 42.29], [-0.26, 10.51, 42.07], [1.27, 9.33, 42.17], [1.27, 7.6, 41.45], [-0.26, 13.6, 40.63], [1.27, 12.5, 40.37], [-0.26, 11.05, 40.21], [-0.26, 8.14, 40.28], [-0.25, 9.54, 39.09], [1.27, 12.64, 38.44], [1.27, 9.61, 38.09], [-0.26, 12.71, 37.43], [1.27, 6.57, 36.39], [-0.26, 11.25, 36.27], [1.27, 9.87, 36.17], [-0.26, 8.73, 35.87], [-0.26, 7.03, 35.23], [1.28, 12.99, 34.6], [-0.25, 11.85, 34.31], [1.28, 10.47, 34.21], [1.27, 7.49, 34.08], [1.27, 9.01, 33.05], [-0.26, 12.11, 32.38], [-0.25, 9.08, 32.04], [1.27, 12.18, 31.38], [-3.31, 5.83, 30.04], [1.28, 10.65, 30.35], [-0.24, 9.16, 30.11], [1.28, 7.99, 29.91], [-0.29, 14.06, 28.97], [-0.22, 12.35, 28.13], [1.29, 11.14, 28.51], [-0.09, 9.82, 28.3], [-0.29, 6.95, 27.87], [-0.39, 8.58, 26.73], [1.22, 8.47, 25.99], [-1.78, 5.4, 44.51], [-0.26, 5.58, 43.66], [2.79, 7.11, 42.5], [-0.26, 4.14, 42.29], [2.8, 10.51, 42.07], [-0.26, 1.67, 42.17], [4.32, 7.6, 41.45], [-1.78, 5.94, 40.63], [-0.26, 4.84, 40.37], [-1.78, 3.39, 40.21], [2.8, 8.14, 40.28], [2.8, 9.54, 39.09], [-0.26, 4.98, 38.44], [-0.25, 1.95, 38.09], [-1.78, 5.05, 37.43], [-0.26, 14.23, 36.39], [-1.78, 3.59, 36.27], [-0.26, 2.21, 36.17], [2.8, 8.73, 35.87], [2.8, 7.03, 35.23], [-0.25, 5.33, 34.6], [-1.78, 4.19, 34.31], [-0.25, 2.82, 34.21], [4.32, 7.49, 34.08], [-0.25, 1.35, 33.05], [-1.78, 4.45, 32.38], [2.8, 9.08, 32.04], [-0.26, 4.46, 31.35], [-0.25, 5.81, 30.08], [-0.35, 2.97, 30.26], [2.8, 9.16, 30.11], [4.32, 8.0, 29.89], [-1.75, 6.4, 28.95], [-1.81, 4.7, 28.15], [-0.32, 3.37, 28.26], [2.7, 9.82, 28.26], [2.83, 6.95, 27.87], [2.89, 8.51, 26.65], [-0.22, 1.95, 26.4], [1.27, 5.4, 44.51], [2.8, 5.58, 43.66], [-3.31, 7.11, 42.5], [-1.78, 11.79, 42.29], [1.27, 2.85, 42.07], [-1.78, 9.33, 42.17], [-1.79, 7.6, 41.45], [1.27, 5.94, 40.63], [2.8, 4.84, 40.37], [1.27, 3.39, 40.21], [-3.31, 8.14, 40.28], [-3.31, 9.54, 39.09], [2.8, 4.98, 38.44], [-1.78, 9.61, 38.09], [1.27, 5.05, 37.43], [-1.79, 6.57, 36.39], [1.27, 3.59, 36.27], [-1.78, 9.87, 36.17], [-3.31, 8.73, 35.87], [-3.31, 7.03, 35.23], [2.81, 5.33, 34.6], [1.28, 4.19, 34.31], [-1.78, 10.47, 34.21], [-1.79, 7.49, 34.08], [-1.78, 9.01, 33.05], [1.27, 4.45, 32.38], [-3.31, 9.08, 32.04], [-1.78, 12.1, 31.34], [2.79, 5.8, 30.08], [-1.71, 10.62, 30.23], [-3.31, 9.13, 30.17], [-1.78, 8.01, 29.86], [1.27, 6.39, 28.98], [1.26, 4.68, 28.1], [-1.74, 11.01, 28.19], [1.21, 2.21, 28.49], [-3.31, 7.04, 27.79], [-3.3, 8.79, 26.97], [-1.81, 9.78, 26.59]], "largest_force_eV_per_A": 0.061}, "notes_on_the_results": {"warnings": ["The joined cell has rearranged, moving an atom of O in Ga₄GeO₈ by 1.4 Å, and another search could end elsewhere."]}, "run_times": ["structure search with the learned potential PET-MAD and D3 (213 atoms): 702 s on 16 vCPUs (AMD EPYC).", "r²SCAN+rVV10 potentials and edges of a bulk crystal in our DFT code, 2 runs (13 to 32 atoms): 9 to 10 s each on 16 vCPUs (AMD EPYC, Intel Xeon).", "HSE06 band edges of a bulk crystal in our DFT code (32 atoms): 20 s on 60 vCPUs (Intel Xeon).", "HSE06 band edges of a bulk crystal in our DFT code (13 atoms): 13 s on 16 vCPUs (Intel Xeon).", "r²SCAN+rVV10 relaxation of a slab in our DFT code, 3 runs (96 to 213 atoms): 71 to 775 s each on 16 vCPUs (Intel Xeon).", "r²SCAN+rVV10 single point of a slab in our DFT code (213 atoms): 271 s on 60 vCPUs (Intel Xeon).", "r²SCAN+rVV10 single point of a slab in our DFT code, 2 runs (96 to 117 atoms): 143 to 239 s each on 16 vCPUs (Intel Xeon)."]}